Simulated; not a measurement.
{"formula": "Ra2MgF6", "space_group": "I4/mmm", "property": "orbital make-up of the electronic states", "method": {"name": "r²SCAN, with Löwdin's projections of the states", "program": "our DFT code", "known_error": "In our tests on 61 crystals, our DFT code and VASP agreed within 0.05 eV on a centre and 1 point on a share nine times in ten, but another choice of orbitals often changes a share by 10 to 60% of itself, and typically moves a centre by 0.1 eV, or by 0.3 for an early metal's d and 0.7 for a metal's p."}, "notes": ["Our DFT code projects the states on free atoms' orbitals, made orthogonal by Löwdin's method, and our own script averages over energy, so counts and shares are approximate.", "A shell's centre is the mean energy of the middle 80% of its filled states, over all its element's atoms, and its marks are the means around their 10% and 90% points. Its count includes its share of the bonds, so a formally empty shell has one too.", "What a shell has below the lowest energy that is counted, as in the 2s bands of N, O and F, is left out, so its count can be short.", "Energies are from the valence-band top, and states are counted down to −12 eV. A shell may have gaps between its marks, so its centre is a mean and needn't be a level. Weight in a distant band can pull a mark far out, and the centre too.", "The shares of the highest filled and the lowest empty state are means over any states that are degenerate with them. Those within 0.3 eV can differ, since a flatter band nearby can outweigh that state.", "The empty d shell of Ra is projected on for the shares, and not for the counts.", "The d shell of Ra is wide enough to take in part of the neighbours' states, so its weight in the filled states can be too high.", "The values leave out spin–orbit coupling.", "The remaining notes are on the crystal's structure and ground state.", "Nearly all the compounds of Ra from which the hull is built are copies of like elements' compounds, so a missing competing phase is likelier than usual.", "The gap of a halide in r²SCAN is typically 25 to 35% too narrow, by our tests."], "caution": "Some of these results are doubtful; see the notes after them.", "values": {"filled_shells": {"F 2p": {"electrons_per_atom": 5.8, "centre_eV": -1.28, "lower_mark_eV": -2.7, "upper_mark_eV": -0.3}}, "shares_within_0.3_eV_of_the_valence_band_top_percent": {"F 2p": 95, "Ra 6d": 1, "the rest": 4}, "shares_within_0.3_eV_of_the_conduction_band_bottom_percent": {"Ra 6d": 2, "F 2p": 1, "the rest": 97}, "shares_of_the_highest_filled_state_percent": {"F 2p": 95, "Ra 6d": 1, "the rest": 4}, "shares_of_the_lowest_empty_state_percent": {"Ra 6d": 1, "the rest": 99}}, "structure": {"cell": {"a": 4.111, "c": 16.788}, "sites": [["Ra", "4e", 0, 0, 0.3517], ["Mg", "2a", 0, 0, 0], ["F", "4c", 0, 0.5, 0], ["F", "4d", 0, 0.5, 0.25], ["F", "4e", 0, 0, 0.1145]], "relaxed_in": "r²SCAN", "starting_structure": "a guess, made by putting other elements into another crystal's structure, with its cell estimated from like compounds, by learned potentials and a fit to DFT's volumes"}, "ground_state": {"method": "r²SCAN", "program": "our DFT code", "energy_above_hull_meV_per_atom": 0, "magnetic_order": "none"}, "notes_on_the_results": {"notes": ["The rest of the states lies in shells that aren't named, such as most elements' outer s, or in no orbital, as between the atoms. At the conduction-band bottom it is so large that the named shells are a poor description. Most metals' empty p shells aren't projected on, so their neighbours' counts and shares take in part of that weight."]}, "run_times": {"this_property": ["Our DFT code, r²SCAN single point with density of states, 2 runs (9 atoms, 7×7×7 k-mesh, 14×14×14 k-mesh for the density of states): 18 to 23 s each on 16 vCPUs (Intel Xeon).", "Of these, the runs added for the analysis of the shells (methods run: r²SCAN) used 6.1 vCPU-minutes.", "Of these, the runs added for the analysis of the band edges (methods run: r²SCAN) used 4.8 vCPU-minutes.", "A calculation may also rest on runs that weren't added for it."]}}